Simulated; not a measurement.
{"subject": "Diffusion of Cl along the Σ13 (510)[001] symmetric tilt boundary of Cu (fcc)", "series": ["Solutes and the host's own atoms diffusing along the Σ13 (510)[001] symmetric tilt boundary of Cu (fcc), in which the moving element changes", "Diffusion of Cl along grain boundaries of Cu (fcc), in which the boundary changes", "Diffusion of Cl along the Σ13 (510)[001] symmetric tilt boundary of metals, in which the host changes"], "method": "Plane-wave PAW r²SCAN, at a cutoff of 450 eV, with no spin–orbit coupling, zero-point energy, tunnelling or entropy. The periodic cell has 204 sites and one defect, 9.1 Å from its images. Its size is fixed, as are the atoms at its second boundary, 12.1 Å away. The perfect crystal's cell has 108 sites, and meshes that are about as dense. A learned potential proposed the defect's forms and the hops between them, some of several atoms at once, within about 4.5 Å of the boundary. An optimiser of ours then relaxed on r²SCAN's forces the forms that might be lowest, and the forms and saddles of the lowest routes, aiming at 0.03 eV/Å, on 4 k-points and with a Gaussian smearing of 0.25 eV. Those runs had no spin. It passed by those of the host's hops that the potential, corrected by the case's DFT results, put about 0.3 eV or more under their route's top. Hops in which atoms pass from site to site in a ring round the cell were left out. Each relaxed hop was traced from end to end, in steps that move no atom by more than about 1 Å, so a short one may have no points but its ends and its top. No frequencies were calculated. Each energy is a single point on 25 k-points, with a search for lower electronic states, extrapolated from a smearing of 0.15 eV. There the program solves a few k-points and interpolates to the rest, and the search's trials take a coarser mesh. The other methods are such single points on r²SCAN's deciding structures, on 25 k-points, scaled to their own volume of Cu: PBEsol (390 eV, lengths × 0.9964) and RPBE (390 eV, lengths × 1.0269). Lengths, charges and moments are r²SCAN's. A route is a chain of hops that carries Cl on without end, at least partly along the named direction, and its migration barrier is its highest point over that defect's lowest form. A guest and its vacancy or extra atom travel together, within about half the cell's width, so routes on which they part are left out. Each activation energy counts from the lowest state in its own cell, so where the boundary binds the mover it can have a higher one than the crystal and still carry more. An activation energy adds the cost of forming that defect from the lowest state of Cl in the same cell, with the host's atoms taken from or given to the perfect crystal.", "known_errors": "In random cases without a gap, a second search, twice as hard and on another potential, changed the easiest direction's value by 0.03 eV on average (2% of the mean value), and by over 0.1 eV in 4 of 32, and the other direction's by 0.02 eV on average (1% of the mean value), and by over 0.1 eV in 3 of 32. In tests, mostly of metals' grain boundaries, a new search in a cell of about twice the area changed the easiest direction's value by 0.15 eV on average (8% of the mean value), and by over 0.1 eV in 7 of 12, and the other direction's by 0.13 eV on average (6% of the mean value), and by over 0.1 eV in 3 of 11. One ordered boundary or interface at 0 K isn't a real one, which is more disordered and has many routes.", "lab_check": "This sort missed its lab check, of activation energies in metals. Differences between guests in one metal were off by 0.41 eV, or 148% of their measured size. Differences between metals' self-diffusion were off by 0.50 eV, or 54% of their measured size. Most guests' measurements are of the triple product, which includes segregation, and were compared with the route's top over the guest in the perfect crystal. The median of three of our higher-energy boundaries stood for a polycrystal. Each was taken in its easiest direction, though a real polycrystal needs the harder ones too.", "clean_boundary": {"method": "r²SCAN", "crystal": "fcc", "sigma": 13, "disorientation_deg": 22.62, "energy_J_m2": 0.942, "excess_volume_A": 0.22, "work_of_separation_J_m2": 2.78, "roomiest_hole_radius_A": 2.04, "roomiest_hole_radius_in_the_bulk_A": 1.79, "repeat_in_coincidence_cells": 1, "found_by": "A search of 1,031 trials on interatomic potentials, ranked by the learned PET-MAD, varied the grains' slide, the boundary's number of atoms and its repeat, at the crystal's composition. r²SCAN relaxed the lowest candidates, and this is the lowest of those that ended soundly, or the simplest that ties with it. Another form lies within 3% of its energy."}, "in_the_perfect_crystal": [{"defect": "Cl on a site", "searched": {"PET-MAD": {"starts": 5, "forms": 1}, "r²SCAN": {"forms": 1}}, "forms": [{"form": "A", "Cl": {"neighbours_A": {"Cu": [2.6, 2.6, 2.6, 2.61, 2.61, 2.61, 2.61, 2.62, 2.62, 2.62, 2.62, 2.62]}, "next_atom_beyond_those_A": 3.58, "Voronoi_volume_A3": 12.6, "from_the_nearest_Cu_site_A": 0.01, "Bader_charge_e": -0.61}, "over_the_lowest_form_eV": {"r²SCAN": 0.0}}], "lowest_form_over_the_lowest_state_of_Cl_here_eV": {"r²SCAN": 0.0, "PBEsol": 0.0, "RPBE": 0.0}}, {"defect": "Cl in place of Cu, with one Cu vacancy", "searched": {"PET-MAD": {"starts": 20, "forms": 5, "paths": 17}, "r²SCAN": {"forms": 2, "paths": 1, "further_tops_looked_at": 3}}, "forms": [{"form": "A", "Cl": {"neighbours_A": {"Cu": [2.33, 2.33, 2.33, 2.33]}, "next_atom_beyond_those_A": 2.82, "Voronoi_volume_A3": 15.1, "from_the_nearest_Cu_site_A": 1.17, "Bader_charge_e": -0.59}, "emptiest_Cu_site_before_it_was_emptied": {"neighbours_A": {"Cu": [2.53, 2.53, 2.53, 2.53, 2.53, 2.53, 2.53, 2.53, 2.53, 2.53, 2.53, 2.53]}, "next_atom_beyond_those_A": 3.58, "Voronoi_volume_A3": 11.4}, "nearest_atom_to_that_site_now_A": 1.36, "Cl_to_that_A": 1.36, "over_the_lowest_form_eV": {"r²SCAN": 0.0}}, {"form": "B", "Cl": {"neighbours_A": {"Cu": [2.58, 2.58, 2.59, 2.59, 2.6, 2.6, 2.61, 2.62, 2.63, 2.63, 2.67, 2.68]}, "next_atom_beyond_those_A": 3.56, "Voronoi_volume_A3": 12.6, "from_the_nearest_Cu_site_A": 0.04, "Bader_charge_e": -0.61}, "emptiest_Cu_site_before_it_was_emptied": {"neighbours_A": {"Cu": [2.53, 2.53, 2.53, 2.53, 2.53, 2.53, 2.53, 2.53, 2.53, 2.53, 2.53, 2.53]}, "next_atom_beyond_those_A": 3.58, "Voronoi_volume_A3": 11.4}, "nearest_atom_to_that_site_now_A": 2.43, "Cl_to_that_A": 4.42, "over_the_lowest_form_eV": {"r²SCAN": 0.86}}], "lowest_form_over_the_lowest_state_of_Cl_here_eV": {"r²SCAN": 0.28, "PBEsol": 0.47, "RPBE": 0.24}, "main_hops": [{"hop": 1, "between_forms": ["A", "B"], "atoms_that_move_A": [["Cu", 2.44], ["Cl", 1.21]], "Cl_at_the_top": {"neighbours_A": {"Cu": [2.37, 2.4, 2.42, 2.52, 2.59, 2.71, 2.75, 2.82, 2.86, 2.86, 2.94]}, "next_atom_beyond_those_A": 3.04, "Voronoi_volume_A3": 13.3, "Bader_charge_e": -0.6}, "top_over_its_two_ends_eV": {"r²SCAN": [1.16, 0.3]}, "top_over_the_lowest_form_eV": {"r²SCAN": 1.16}}], "lowest_route_in_any_direction": {"hops_in_a_repeat": 7, "repeat_A": 2.53, "highest_hop": 1, "migration_barrier_eV": {"r²SCAN": 1.16, "PBEsol": 1.12, "RPBE": 1.01}}}, {"defect": "Cl as an interstitial, or on a site beside an interstitial Cu atom", "not_calculated": "The learned potential put this defect's forms, and any routes that it found, over 1 eV above another's."}], "at_the_boundary": [{"defect": "Cl on a site", "searched": {"PET-MAD": {"starts": 31, "forms": 15}, "r²SCAN": {"forms": 2}}, "forms": [{"form": "A", "Cl": {"height_A": 0.85, "neighbours_A": {"Cu": [2.25, 2.28, 2.33, 2.44]}, "next_atom_beyond_those_A": 2.85, "Voronoi_volume_A3": 14.6, "from_the_nearest_Cu_site_A": 0.81, "Bader_charge_e": -0.61}, "over_the_lowest_form_eV": {"r²SCAN": 0.0}}], "lowest_form_over_the_lowest_state_of_Cl_here_eV": {"r²SCAN": 0.32, "PBEsol": 0.23, "RPBE": 0.28}}, {"defect": "Cl in place of Cu, with one Cu vacancy", "searched": {"PET-MAD": {"starts": 292, "forms": 265, "paths": 663}, "r²SCAN": {"forms": 24, "paths": 20, "further_tops_looked_at": 25}}, "forms": [{"form": "A", "Cl": {"height_A": 0.01, "neighbours_A": {"Cu": [2.39, 2.39, 2.44, 2.65, 2.67]}, "next_atom_beyond_those_A": 2.96, "Voronoi_volume_A3": 16.5, "from_the_nearest_Cu_site_A": 1.28, "Bader_charge_e": -0.61}, "emptiest_Cu_site_before_it_was_emptied": {"height_A": 1.16, "neighbours_A": {"Cu": [2.31, 2.36, 2.41, 2.42, 2.42, 2.5, 2.56, 2.56, 2.65, 2.65]}, "next_atom_beyond_those_A": 3.36, "Voronoi_volume_A3": 11.9}, "nearest_atom_to_that_site_now_A": 1.3, "Cl_to_that_A": 1.3, "over_the_lowest_form_eV": {"r²SCAN": 0.0}}, {"form": "B", "Cl": {"height_A": 0.87, "neighbours_A": {"Cu": [2.24, 2.25, 2.44, 2.52, 2.73, 2.78]}, "next_atom_beyond_those_A": 2.84, "Voronoi_volume_A3": 14.3, "from_the_nearest_Cu_site_A": 0.69, "Bader_charge_e": -0.62}, "emptiest_Cu_site_before_it_was_emptied": {"height_A": 0.0, "neighbours_A": {"Cu": [2.37, 2.37, 2.37, 2.37, 2.38, 2.38, 2.41, 2.41, 2.51, 2.51]}, "next_atom_beyond_those_A": 3.21, "Voronoi_volume_A3": 10.6}, "nearest_atom_to_that_site_now_A": 2.11, "Cl_to_that_A": 4.41, "over_the_lowest_form_eV": {"r²SCAN": 0.69}}, {"form": "C", "Cl": {"height_A": 0.87, "neighbours_A": {"Cu": [2.27, 2.28, 2.29, 2.32]}, "next_atom_beyond_those_A": 2.74, "Voronoi_volume_A3": 14.9, "from_the_nearest_Cu_site_A": 0.96, "Bader_charge_e": -0.61}, "emptiest_Cu_site_before_it_was_emptied": {"height_A": 1.16, "neighbours_A": {"Cu": [2.31, 2.36, 2.41, 2.42, 2.42, 2.5, 2.56, 2.56, 2.65, 2.65]}, "next_atom_beyond_those_A": 3.36, "Voronoi_volume_A3": 11.9}, "nearest_atom_to_that_site_now_A": 2.1, "Cl_to_that_A": 2.86, "over_the_lowest_form_eV": {"r²SCAN": 0.82}}, {"form": "D", "Cl": {"height_A": 0.87, "neighbours_A": {"Cu": [2.27, 2.29, 2.29, 2.31]}, "next_atom_beyond_those_A": 2.75, "Voronoi_volume_A3": 15.0, "from_the_nearest_Cu_site_A": 0.98, "Bader_charge_e": -0.6}, "emptiest_Cu_site_before_it_was_emptied": {"height_A": 1.16, "neighbours_A": {"Cu": [2.31, 2.36, 2.41, 2.42, 2.42, 2.5, 2.56, 2.56, 2.65, 2.65]}, "next_atom_beyond_those_A": 3.36, "Voronoi_volume_A3": 11.9}, "nearest_atom_to_that_site_now_A": 1.74, "Cl_to_that_A": 2.84, "host_atoms_well_off_their_sites": 1, "over_the_lowest_form_eV": {"r²SCAN": 0.95}}, {"form": "E", "Cl": {"height_A": 0.99, "neighbours_A": {"Cu": [2.34, 2.34, 2.57, 2.58, 2.75, 2.76, 2.76, 2.97]}, "next_atom_beyond_those_A": 3.3, "Voronoi_volume_A3": 15.8, "from_the_nearest_Cu_site_A": 0.91, "Bader_charge_e": -0.62}, "emptiest_Cu_site_before_it_was_emptied": {"height_A": 0.0, "neighbours_A": {"Cu": [2.46, 2.46, 2.51, 2.51, 2.52, 2.52, 2.52, 2.52, 2.56, 2.56, 2.57, 2.57]}, "next_atom_beyond_those_A": 3.53, "Voronoi_volume_A3": 11.4}, "nearest_atom_to_that_site_now_A": 1.76, "Cl_to_that_A": 1.76, "over_the_lowest_form_eV": {"r²SCAN": 1.25}}, {"form": "F", "Cl": {"height_A": 1.29, "neighbours_A": {"Cu": [2.28, 2.31, 2.33, 2.38]}, "next_atom_beyond_those_A": 2.96, "Voronoi_volume_A3": 15.9, "from_the_nearest_Cu_site_A": 1.39, "Bader_charge_e": -0.59}, "emptiest_Cu_site_before_it_was_emptied": {"height_A": 1.52, "neighbours_A": {"Cu": [2.37, 2.37, 2.44, 2.44, 2.49, 2.49, 2.56, 2.56, 2.57, 2.63, 2.63]}, "next_atom_beyond_those_A": 3.04, "Voronoi_volume_A3": 11.7}, "nearest_atom_to_that_site_now_A": 1.6, "Cl_to_that_A": 1.92, "host_atoms_well_off_their_sites": 1, "over_the_lowest_form_eV": {"r²SCAN": 1.63}}, {"form": "G", "Cl": {"height_A": 0.29, "neighbours_A": {"Cu": [2.26, 2.36, 2.42, 2.51, 2.6]}, "next_atom_beyond_those_A": 2.9, "Voronoi_volume_A3": 15.3, "from_the_nearest_Cu_site_A": 0.91, "Bader_charge_e": -0.59}, "emptiest_Cu_site_before_it_was_emptied": {"height_A": 1.77, "neighbours_A": {"Cu": [2.38, 2.44, 2.49, 2.49, 2.51, 2.51, 2.52, 2.52, 2.61, 2.63, 2.63, 2.67]}, "next_atom_beyond_those_A": 3.35, "Voronoi_volume_A3": 11.4}, "nearest_atom_to_that_site_now_A": 1.92, "Cl_to_that_A": 1.92, "over_the_lowest_form_eV": {"r²SCAN": 1.8}}, {"form": "H", "Cl": {"height_A": 1.84, "neighbours_A": {"Cu": [2.19, 2.25, 2.37, 2.52, 2.54, 2.79]}, "next_atom_beyond_those_A": 3.09, "Voronoi_volume_A3": 14.6, "from_the_nearest_Cu_site_A": 0.87, "Bader_charge_e": -0.61}, "emptiest_Cu_site_before_it_was_emptied": {"height_A": 1.77, "neighbours_A": {"Cu": [2.38, 2.44, 2.49, 2.49, 2.51, 2.51, 2.52, 2.52, 2.61, 2.63, 2.63, 2.67]}, "next_atom_beyond_those_A": 3.35, "Voronoi_volume_A3": 11.4}, "nearest_atom_to_that_site_now_A": 2.07, "Cl_to_that_A": 2.71, "host_atoms_well_off_their_sites": 1, "over_the_lowest_form_eV": {"r²SCAN": 2.13}}], "lowest_form_over_the_lowest_state_of_Cl_here_eV": {"r²SCAN": 0.0, "PBEsol": 0.0, "RPBE": 0.0}, "main_hops": [{"hop": 1, "between_forms": ["C", "C"], "atoms_that_move_A": [["Cl", 2.03]], "Cl_at_the_top": {"height_A": 0.66, "neighbours_A": {"Cu": [2.24, 2.24, 2.41, 2.49, 2.52]}, "next_atom_beyond_those_A": 2.94, "Voronoi_volume_A3": 14.6, "Bader_charge_e": -0.61}, "top_over_its_two_ends_eV": {"r²SCAN": [0.16, 0.16]}, "top_over_the_lowest_form_eV": {"r²SCAN": 0.98}}, {"hop": 2, "between_forms": ["B", "D"], "atoms_that_move_A": [["Cu", 1.89], ["Cu", 1.75], ["Cl", 1.0]], "Cl_at_the_top": {"height_A": 0.87, "neighbours_A": {"Cu": [2.27, 2.28, 2.29, 2.3]}, "next_atom_beyond_those_A": 2.78, "Voronoi_volume_A3": 14.9, "Bader_charge_e": -0.61}, "top_over_its_two_ends_eV": {"r²SCAN": [0.45, 0.19]}, "top_over_the_lowest_form_eV": {"r²SCAN": 1.14}}, {"hop": 3, "between_forms": ["G", "E"], "atoms_that_move_A": [["Cu", 2.61], ["Cl", 1.43]], "Cl_at_the_top": {"height_A": 0.06, "neighbours_A": {"Cu": [2.21, 2.3, 2.32, 2.58, 2.6, 2.67]}, "next_atom_beyond_those_A": 3.01, "Voronoi_volume_A3": 14.1, "Bader_charge_e": -0.62}, "top_over_its_two_ends_eV": {"r²SCAN": [0.52, 1.07]}, "top_over_the_lowest_form_eV": {"r²SCAN": 2.32}}, {"hop": 4, "between_forms": ["H", "one that isn't listed"], "atoms_that_move_A": [["Cu", 1.93], ["Cu", 1.07], ["Cl", 0.88]], "Cl_at_the_top": {"height_A": 1.88, "neighbours_A": {"Cu": [2.23, 2.32, 2.39, 2.42, 2.5]}, "next_atom_beyond_those_A": 2.79, "Voronoi_volume_A3": 13.6, "Bader_charge_e": -0.61}, "top": "A saddle that converged only to 0.04 eV/Å.", "top_over_the_lowest_form_eV": {"r²SCAN": 2.36}}, {"hop": 5, "between_forms": ["F", "H"], "atoms_that_move_A": [["Cu", 2.59]], "Cu_at_the_top": {"height_A": 0.46, "neighbours_A": {"Cl": [2.25], "Cu": [2.31, 2.37, 2.44, 2.47, 2.52, 2.72]}, "next_atom_beyond_those_A": 3.01, "Voronoi_volume_A3": 14.0, "Bader_charge_e": 0.17}, "top_over_its_two_ends_eV": {"r²SCAN": [0.8, 0.31]}, "top_over_the_lowest_form_eV": {"r²SCAN": 2.44}}], "lowest_route_along_[001]": {"hops_in_a_repeat": 13, "repeat_A": {"[001]": 3.58, "[1-50]": 0.0}, "highest_hop": 2, "migration_barrier_eV": {"r²SCAN": 1.14, "PBEsol": 1.09, "RPBE": 0.97}}, "lowest_route_along_[1-50]": {"hops_in_a_repeat": 22, "repeat_A": {"[001]": 0.0, "[1-50]": 9.12}, "highest_hop": 5, "migration_barrier_eV": {"r²SCAN": 2.44, "PBEsol": 2.51, "RPBE": 2.09}}}, {"defect": "Cl as an interstitial, or on a site beside an interstitial Cu atom", "searched": {"PET-MAD": {"starts": 185, "forms": 119, "paths": 979}, "r²SCAN": {"forms": 20, "paths": 13, "further_tops_looked_at": 17}}, "forms": [{"form": "A", "Cl": {"height_A": 0.87, "neighbours_A": {"Cu": [2.27, 2.28, 2.32, 2.36]}, "next_atom_beyond_those_A": 2.69, "Voronoi_volume_A3": 14.2, "from_the_nearest_Cu_site_A": 1.02, "Bader_charge_e": -0.6}, "Cu_atom_farthest_off_a_site": {"height_A": 0.3, "neighbours_A": {"Cu": [2.32, 2.34, 2.39, 2.4, 2.42, 2.47, 2.49, 2.54, 2.58], "Cl": [2.69]}, "next_atom_beyond_those_A": 3.14, "Voronoi_volume_A3": 11.6, "from_the_nearest_Cu_site_A": 1.8}, "Cl_to_that_A": 2.69, "host_atoms_well_off_their_sites": 1, "over_the_lowest_form_eV": {"r²SCAN": 0.0}}, {"form": "B", "Cl": {"height_A": 0.01, "neighbours_A": {"Cu": [2.33, 2.33, 2.37, 2.52, 2.54]}, "next_atom_beyond_those_A": 2.98, "Voronoi_volume_A3": 14.5, "from_the_nearest_Cu_site_A": 0.75, "Bader_charge_e": -0.6}, "Cu_atom_farthest_off_a_site": {"height_A": 0.01, "neighbours_A": {"Cu": [2.37, 2.37, 2.41, 2.41, 2.41, 2.42, 2.67, 2.67, 2.73, 2.74], "Cl": [2.37]}, "next_atom_beyond_those_A": 3.7, "Voronoi_volume_A3": 11.4, "from_the_nearest_Cu_site_A": 1.62}, "Cl_to_that_A": 2.37, "host_atoms_well_off_their_sites": 1, "over_the_lowest_form_eV": {"r²SCAN": 0.03}}, {"form": "C", "Cl": {"height_A": 0.85, "neighbours_A": {"Cu": [2.26, 2.28, 2.32, 2.45]}, "next_atom_beyond_those_A": 2.82, "Voronoi_volume_A3": 14.7, "from_the_nearest_Cu_site_A": 0.85, "Bader_charge_e": -0.6}, "Cu_atom_farthest_off_a_site": {"height_A": 0.12, "neighbours_A": {"Cu": [2.31, 2.33, 2.33, 2.35, 2.35, 2.36, 2.38, 2.51, 2.57, 2.59, 2.9]}, "next_atom_beyond_those_A": 3.61, "Voronoi_volume_A3": 10.5, "from_the_nearest_Cu_site_A": 1.82}, "Cl_to_that_A": 5.02, "host_atoms_well_off_their_sites": 1, "over_the_lowest_form_eV": {"r²SCAN": 0.09}}, {"form": "D", "Cl": {"height_A": 0.33, "neighbours_A": {"Cu": [2.27, 2.28, 2.31, 2.36, 2.53, 2.53, 2.77]}, "next_atom_beyond_those_A": 3.16, "Voronoi_volume_A3": 13.3, "from_the_nearest_Cu_site_A": 1.54, "Bader_charge_e": -0.65}, "Cu_atom_farthest_off_a_site": {"height_A": 0.12, "neighbours_A": {"Cl": [2.27], "Cu": [2.32, 2.38, 2.39, 2.43, 2.45, 2.47, 2.59, 2.63]}, "next_atom_beyond_those_A": 2.96, "Voronoi_volume_A3": 12.1, "from_the_nearest_Cu_site_A": 1.88}, "Cl_to_that_A": 2.27, "host_atoms_well_off_their_sites": 2, "over_the_lowest_form_eV": {"r²SCAN": 0.21}}, {"form": "E", "Cl": {"height_A": 1.69, "neighbours_A": {"Cu": [2.33, 2.36, 2.38, 2.47, 2.64, 2.76]}, "next_atom_beyond_those_A": 3.03, "Voronoi_volume_A3": 15.6, "from_the_nearest_Cu_site_A": 1.09, "Bader_charge_e": -0.6}, "Cu_atom_farthest_off_a_site": {"height_A": 0.22, "neighbours_A": {"Cu": [2.35, 2.36, 2.38, 2.39, 2.41, 2.41, 2.42, 2.43, 2.49, 2.49, 2.61]}, "next_atom_beyond_those_A": 3.21, "Voronoi_volume_A3": 10.4, "from_the_nearest_Cu_site_A": 1.9}, "Cl_to_that_A": 5.37, "host_atoms_well_off_their_sites": 3, "over_the_lowest_form_eV": {"r²SCAN": 1.27}}, {"form": "F", "Cl": {"height_A": 1.82, "neighbours_A": {"Cu": [2.27, 2.34, 2.35, 2.55, 2.56, 2.72, 2.84]}, "next_atom_beyond_those_A": 3.02, "Voronoi_volume_A3": 13.9, "from_the_nearest_Cu_site_A": 0.58, "Bader_charge_e": -0.6}, "Cu_atom_farthest_off_a_site": {"height_A": 0.56, "neighbours_A": {"Cu": [2.35, 2.36, 2.39, 2.39, 2.4, 2.48, 2.48, 2.53, 2.55]}, "next_atom_beyond_those_A": 3.0, "Voronoi_volume_A3": 12.1, "from_the_nearest_Cu_site_A": 1.52}, "Cl_to_that_A": 3.52, "host_atoms_well_off_their_sites": 3, "over_the_lowest_form_eV": {"r²SCAN": 1.49}}, {"form": "G", "Cl": {"height_A": 1.86, "neighbours_A": {"Cu": [2.31, 2.35, 2.41, 2.44, 2.55, 2.6]}, "next_atom_beyond_those_A": 2.91, "Voronoi_volume_A3": 13.7, "from_the_nearest_Cu_site_A": 0.62, "Bader_charge_e": -0.61}, "Cu_atom_farthest_off_a_site": {"height_A": 0.36, "neighbours_A": {"Cu": [2.32, 2.37, 2.4, 2.44, 2.47, 2.47, 2.49, 2.5, 2.51, 2.53, 2.54]}, "next_atom_beyond_those_A": 3.24, "Voronoi_volume_A3": 10.9, "from_the_nearest_Cu_site_A": 1.88}, "Cl_to_that_A": 4.6, "host_atoms_well_off_their_sites": 6, "over_the_lowest_form_eV": {"r²SCAN": 1.69}}], "lowest_form_over_the_lowest_state_of_Cl_here_eV": {"r²SCAN": 0.49, "PBEsol": 0.36, "RPBE": 0.45}, "main_hops": [{"hop": 1, "between_forms": ["A", "D"], "atoms_that_move_A": [["Cu", 1.97], ["Cl", 1.15]], "Cl_at_the_top": {"height_A": 0.57, "neighbours_A": {"Cu": [2.22, 2.22, 2.34, 2.35, 2.46, 2.52]}, "next_atom_beyond_those_A": 2.99, "Voronoi_volume_A3": 13.2, "Bader_charge_e": -0.64}, "top_over_its_two_ends_eV": {"r²SCAN": [0.53, 0.32]}, "top_over_the_lowest_form_eV": {"r²SCAN": 0.53}}, {"hop": 2, "between_forms": ["one that isn't listed", "one that isn't listed"], "atoms_that_move_A": [["Cu", 1.92], ["Cu", 1.31], ["Cl", 1.25], ["Cu", 0.91]], "Cl_at_the_top": {"height_A": 0.21, "neighbours_A": {"Cu": [2.28, 2.33, 2.42, 2.45, 2.45, 2.53, 2.69, 2.69, 2.74]}, "next_atom_beyond_those_A": 2.94, "Voronoi_volume_A3": 12.2, "Bader_charge_e": -0.63}, "top_over_the_lowest_form_eV": {"r²SCAN": 1.72}}, {"hop": 3, "between_forms": ["one that isn't listed", "one that isn't listed"], "atoms_that_move_A": [["Cu", 2.16], ["Cl", 1.08]], "Cl_at_the_top": {"height_A": 1.83, "neighbours_A": {"Cu": [2.28, 2.28, 2.29]}, "next_atom_beyond_those_A": 2.52, "Voronoi_volume_A3": 13.8, "Bader_charge_e": -0.6}, "top_over_the_lowest_form_eV": {"r²SCAN": 1.76}}, {"hop": 4, "between_forms": ["F", "G"], "atoms_that_move_A": [["Cu", 1.66], ["Cu", 1.63]], "Cu_at_the_top": {"height_A": 2.22, "neighbours_A": {"Cu": [2.37, 2.41, 2.44, 2.51, 2.54, 2.66, 2.69, 2.83, 2.84, 2.86, 2.89]}, "next_atom_beyond_those_A": 3.01, "Voronoi_volume_A3": 13.3, "Bader_charge_e": 0.04}, "top_over_its_two_ends_eV": {"r²SCAN": [0.28, 0.09]}, "top_over_the_lowest_form_eV": {"r²SCAN": 1.77}}, {"hop": 5, "between_forms": ["G", "E"], "atoms_that_move_A": [["Cu", 2.08], ["Cu", 1.42], ["Cl", 1.01], ["Cu", 0.91]], "Cl_at_the_top": {"height_A": 1.88, "neighbours_A": {"Cu": [2.33, 2.33, 2.36, 2.36, 2.6, 2.75, 2.84]}, "next_atom_beyond_those_A": 3.02, "Voronoi_volume_A3": 13.9, "Bader_charge_e": -0.62}, "top_over_its_two_ends_eV": {"r²SCAN": [0.09, 0.5]}, "top_over_the_lowest_form_eV": {"r²SCAN": 1.78}}], "lowest_route_along_[001]": {"hops_in_a_repeat": 3, "repeat_A": {"[001]": 3.58, "[1-50]": 0.0}, "highest_hop": 1, "migration_barrier_eV": {"r²SCAN": 0.53, "PBEsol": 0.54, "RPBE": 0.48}}, "lowest_route_along_[1-50]": {"highest_hop": 5, "migration_barrier_eV": {"r²SCAN": 1.78, "PBEsol": 1.85, "RPBE": 1.53}}}], "result": {"in the perfect crystal": {"carried_in_r²SCAN_by": "Cl in place of Cu, with one Cu vacancy", "activation_energy_eV": {"r²SCAN": 1.44, "PBEsol": 1.6, "RPBE": 1.24}}, "along [001]": {"carried_in_r²SCAN_by": "Cl as an interstitial, or on a site beside an interstitial Cu atom", "activation_energy_eV": {"r²SCAN": 1.01, "PBEsol": 0.89, "RPBE": 0.93}}, "along [1-50]": {"carried_in_r²SCAN_by": "Cl as an interstitial, or on a site beside an interstitial Cu atom", "activation_energy_eV": {"r²SCAN": 2.26, "PBEsol": 2.2, "RPBE": 1.98}}, "segregation_energy_eV_negative_if_bound": {"r²SCAN": -1.7, "PBEsol": -1.44, "RPBE": -1.47}, "easiest_top_over_the_lowest_state_in_the_perfect_crystal_eV": {"r²SCAN": -0.69, "PBEsol": -0.55, "RPBE": -0.54}, "easiest_direction_less_the_perfect_crystal_eV": {"r²SCAN": -0.43, "PBEsol": -0.7, "RPBE": -0.31}, "agreement": "The methods agree on the sign. In r²SCAN, PBEsol and RPBE the activation energy is lower along the boundary. They span 0.39 eV, or 56% of the largest.", "with_the_segregation_energy_counted": {"about": "That difference plus the segregation energy is the change in the activation energy of the flux of Cl, while it's dilute and in equilibrium with the perfect crystal. A strongly bound one soon fills its sites, and then gains less.", "easiest_direction_less_the_perfect_crystal_eV": {"r²SCAN": -2.13, "PBEsol": -2.15, "RPBE": -1.78}, "agreement": "The methods agree on the sign. In r²SCAN, PBEsol and RPBE that flux has a lower activation energy along the boundary. They span 0.37 eV, or 17% of the largest."}, "log10_rates": {"about": "The common logarithm of (kT/h) exp(−E/kT), per second, with that activation energy as E. The prefactor is assumed, and entropies and correlation are left out, so it may be off by a few powers of ten.", "at_100_C": {"easiest direction": {"r²SCAN": -0.8, "PBEsol": 0.9, "RPBE": 0.3, "spread": 1.7}, "perfect crystal": {"r²SCAN": -6.6, "PBEsol": -8.7, "RPBE": -3.9, "spread": 4.8}}, "at_400_C": {"easiest direction": {"r²SCAN": 5.6, "PBEsol": 6.5, "RPBE": 6.2, "spread": 0.9}, "perfect crystal": {"r²SCAN": 2.4, "PBEsol": 1.2, "RPBE": 3.9, "spread": 2.7}}}}, "structures": {"of": "Cl as an interstitial, or on a site beside an interstitial Cu atom, at the boundary, relaxed in r²SCAN", "cell_A": [[10.727, 0.0, 0.0], [0.0, 9.1162, 0.0], [0.0, 0.0, 24.288]], "boundary_at_z_A": 12.14, "symbols": "Cu Cu Cu Cu Cu Cu Cu Cu Cu Cu Cu Cu Cu Cu Cu Cu Cu Cu Cu Cu Cu Cu Cu Cu Cu Cu Cu Cu Cu Cu Cu Cu Cu Cu Cu Cu Cu Cu Cu Cu Cu Cu Cu Cu Cu Cu Cu Cu Cu Cu Cu Cu Cu Cu Cu Cu Cu Cu Cu Cu Cu Cu Cu Cu Cu Cu Cu Cu Cu Cu Cu Cu Cu Cu Cu Cu Cu Cu Cu Cu Cu Cu Cu Cu Cu Cu Cu Cu Cu Cu Cu Cu Cu Cu Cu Cu Cu Cu Cu Cu Cu Cu Cu Cu Cu Cu Cu Cu Cu Cu Cu Cu Cu Cu Cu Cu Cu Cu Cu Cu Cu Cu Cu Cu Cu Cu Cu Cu Cu Cu Cu Cu Cu Cu Cu Cu Cu Cu Cu Cu Cu Cu Cu Cu Cu Cu Cu Cu Cu Cu Cu Cu Cu Cu Cu Cu Cu Cu Cu Cu Cu Cu Cu Cu Cu Cu Cu Cu Cu Cu Cu Cu Cu Cu Cu Cu Cu Cu Cu Cu Cu Cu Cu Cu Cu Cu Cu Cu Cu Cu Cu Cu Cu Cu Cu Cu Cu Cu Cu Cu Cu Cu Cu Cu Cl", "lowest_form_A": [[2.68, 0.61, 0.0], [0.89, 7.96, 0.0], [2.68, 6.13, 0.0], [0.89, 4.29, 0.0], [2.68, 2.72, 1.16], [0.89, 0.92, 1.52], [2.68, 8.12, 1.77], [0.89, 6.4, 1.9], [0.89, 6.4, 22.39], [2.68, 8.12, 22.52], [0.89, 0.92, 22.77], [2.68, 2.72, 23.13], [6.26, 0.61, 0.0], [4.47, 7.96, 0.0], [6.26, 6.13, 0.0], [4.47, 4.29, 0.0], [6.26, 2.72, 1.16], [4.47, 0.92, 1.52], [6.26, 8.12, 1.77], [4.47, 6.4, 1.9], [4.47, 6.4, 22.39], [6.26, 8.12, 22.52], [4.47, 0.92, 22.77], [6.26, 2.72, 23.13], [9.83, 0.61, 0.0], [8.04, 7.96, 0.0], [9.83, 6.13, 0.0], [8.04, 4.29, 0.0], [9.83, 2.72, 1.16], [8.04, 0.92, 1.52], [9.83, 8.12, 1.77], [8.04, 6.4, 1.9], [8.04, 6.4, 22.39], [9.83, 8.12, 22.52], [8.04, 0.92, 22.77], [9.83, 2.72, 23.13], [2.68, 4.82, 2.23], [0.89, 3.1, 2.72], [2.68, 1.23, 3.14], [0.9, 8.53, 3.47], [2.68, 6.8, 3.79], [0.9, 5.13, 4.09], [2.68, 3.41, 4.41], [0.9, 1.62, 4.79], [2.69, 8.94, 5.19], [0.91, 7.18, 5.57], [2.69, 5.44, 5.9], [0.9, 3.72, 6.2], [2.69, 2.0, 6.5], [0.9, 0.24, 6.88], [2.7, 7.56, 7.3], [0.93, 5.78, 7.68], [2.71, 4.04, 8.02], [0.9, 2.36, 8.31], [2.7, 0.7, 8.55], [0.9, 7.96, 8.95], [2.78, 6.14, 9.4], [0.99, 4.32, 9.76], [2.71, 2.72, 10.28], [0.89, 1.03, 10.37], [2.71, 8.45, 10.45], [2.63, 6.6, 11.84], [0.94, 8.48, 12.09], [2.72, 1.16, 12.18], [0.87, 2.84, 12.24], [2.78, 4.42, 12.68], [0.86, 6.39, 13.44], [2.68, 8.19, 13.74], [0.89, 0.88, 13.97], [2.69, 2.55, 14.21], [0.89, 4.21, 14.49], [2.7, 5.97, 14.92], [0.88, 7.85, 15.38], [2.69, 0.52, 15.71], [0.89, 2.24, 16.03], [2.69, 3.94, 16.32], [0.9, 5.68, 16.64], [2.69, 7.46, 17.01], [0.89, 0.14, 17.42], [2.68, 1.91, 17.79], [0.89, 3.65, 18.1], [2.68, 5.38, 18.4], [0.9, 7.12, 18.73], [2.68, 8.88, 19.11], [0.89, 1.56, 19.49], [2.68, 3.36, 19.87], [0.89, 5.09, 20.2], [2.68, 6.76, 20.5], [0.89, 8.5, 20.82], [2.68, 1.2, 21.15], [0.9, 3.07, 21.56], [2.68, 4.81, 22.06], [6.26, 4.82, 2.23], [4.47, 3.1, 2.73], [6.26, 1.23, 3.13], [4.47, 8.52, 3.47], [6.26, 6.8, 3.8], [4.47, 5.13, 4.09], [6.26, 3.4, 4.42], [4.48, 1.61, 4.79], [6.26, 8.94, 5.17], [4.47, 7.18, 5.56], [6.27, 5.44, 5.89], [4.47, 3.71, 6.18], [6.27, 1.97, 6.51], [4.48, 0.23, 6.89], [6.27, 7.58, 7.23], [4.48, 5.76, 7.63], [6.27, 3.99, 7.98], [4.49, 2.35, 8.3], [6.28, 0.64, 8.61], [4.52, 7.93, 8.95], [6.31, 6.08, 9.2], [4.49, 4.31, 9.83], [6.28, 2.73, 10.24], [4.51, 1.03, 10.36], [6.28, 8.27, 10.58], [4.85, 6.3, 11.0], [4.43, 8.43, 12.1], [6.26, 1.08, 12.16], [4.58, 2.9, 12.16], [6.34, 4.72, 12.43], [4.51, 6.31, 13.34], [6.24, 8.14, 13.66], [4.49, 0.88, 13.95], [6.26, 2.6, 14.12], [4.52, 4.21, 14.49], [6.26, 6.0, 14.97], [4.48, 7.83, 15.35], [6.26, 0.52, 15.68], [4.48, 2.24, 16.02], [6.26, 3.94, 16.33], [4.46, 5.68, 16.65], [6.26, 7.48, 17.03], [4.47, 0.14, 17.41], [6.26, 1.9, 17.79], [4.47, 3.65, 18.11], [6.25, 5.38, 18.41], [4.46, 7.12, 18.74], [6.26, 8.88, 19.12], [4.47, 1.56, 19.5], [6.26, 3.35, 19.87], [4.46, 5.09, 20.2], [6.25, 6.76, 20.5], [4.47, 8.49, 20.82], [6.26, 1.2, 21.15], [4.47, 3.07, 21.56], [6.26, 4.8, 22.06], [9.83, 4.82, 2.23], [8.05, 3.1, 2.73], [9.84, 1.23, 3.14], [8.05, 8.52, 3.47], [9.84, 6.8, 3.79], [8.06, 5.13, 4.1], [9.84, 3.4, 4.42], [8.06, 1.61, 4.79], [9.85, 8.94, 5.18], [8.06, 7.18, 5.55], [9.86, 5.44, 5.89], [8.06, 3.7, 6.18], [9.85, 1.98, 6.52], [8.06, 0.23, 6.89], [9.85, 7.57, 7.26], [8.07, 5.75, 7.59], [9.84, 4.03, 8.02], [8.07, 2.34, 8.31], [9.84, 0.63, 8.61], [8.04, 7.93, 8.94], [9.74, 6.15, 9.28], [8.03, 4.32, 9.82], [9.83, 2.72, 10.24], [8.05, 1.0, 10.37], [9.81, 8.3, 10.57], [7.81, 6.36, 11.01], [8.06, 8.46, 12.14], [9.83, 1.11, 12.17], [8.01, 2.86, 12.16], [9.66, 4.56, 12.76], [8.02, 6.38, 13.36], [9.84, 8.18, 13.69], [8.03, 0.89, 13.96], [9.81, 2.57, 14.18], [8.0, 4.24, 14.51], [9.79, 6.0, 14.98], [8.04, 7.85, 15.35], [9.82, 0.53, 15.7], [8.03, 2.25, 16.02], [9.82, 3.94, 16.32], [8.03, 5.69, 16.67], [9.82, 7.48, 17.03], [8.04, 0.14, 17.41], [9.83, 1.91, 17.79], [8.04, 3.65, 18.11], [9.83, 5.38, 18.4], [8.04, 7.12, 18.74], [9.83, 8.88, 19.11], [8.04, 1.56, 19.5], [9.83, 3.36, 19.87], [8.04, 5.09, 20.2], [9.84, 6.76, 20.5], [8.04, 8.5, 20.82], [9.83, 1.2, 21.15], [8.05, 3.07, 21.56], [9.83, 4.81, 22.06], [0.13, 5.79, 11.28]], "top_of_the_easiest_route_A": [[2.68, 0.61, 0.0], [0.89, 7.96, 0.0], [2.68, 6.13, 0.0], [0.89, 4.29, 0.0], [2.68, 2.72, 1.16], [0.89, 0.92, 1.52], [2.68, 8.12, 1.77], [0.89, 6.4, 1.9], [0.89, 6.4, 22.39], [2.68, 8.12, 22.52], [0.89, 0.92, 22.77], [2.68, 2.72, 23.13], [6.26, 0.61, 0.0], [4.47, 7.96, 0.0], [6.26, 6.13, 0.0], [4.47, 4.29, 0.0], [6.26, 2.72, 1.16], [4.47, 0.92, 1.52], [6.26, 8.12, 1.77], [4.47, 6.4, 1.9], [4.47, 6.4, 22.39], [6.26, 8.12, 22.52], [4.47, 0.92, 22.77], [6.26, 2.72, 23.13], [9.83, 0.61, 0.0], [8.04, 7.96, 0.0], [9.83, 6.13, 0.0], [8.04, 4.29, 0.0], [9.83, 2.72, 1.16], [8.04, 0.92, 1.52], [9.83, 8.12, 1.77], [8.04, 6.4, 1.9], [8.04, 6.4, 22.39], [9.83, 8.12, 22.52], [8.04, 0.92, 22.77], [9.83, 2.72, 23.13], [2.68, 4.81, 2.23], [0.9, 3.07, 2.73], [2.69, 1.2, 3.14], [0.9, 8.51, 3.47], [2.69, 6.78, 3.79], [0.9, 5.1, 4.09], [2.69, 3.37, 4.42], [0.9, 1.57, 4.8], [2.7, 8.89, 5.19], [0.91, 7.14, 5.54], [2.71, 5.4, 5.88], [0.91, 3.68, 6.18], [2.71, 1.93, 6.49], [0.9, 0.16, 6.87], [2.7, 7.5, 7.28], [0.92, 5.75, 7.6], [2.74, 3.97, 7.96], [0.9, 2.24, 8.23], [2.7, 0.58, 8.56], [0.9, 7.86, 8.96], [2.69, 6.07, 9.35], [0.9, 4.23, 9.5], [2.72, 2.64, 10.15], [0.9, 0.97, 10.33], [2.68, 8.31, 10.5], [2.47, 6.71, 12.24], [0.93, 8.58, 12.18], [2.75, 1.19, 12.15], [0.89, 2.79, 12.23], [3.24, 4.46, 12.33], [0.05, 6.48, 12.98], [2.7, 8.38, 13.83], [0.89, 1.02, 13.99], [2.69, 2.71, 14.12], [0.83, 4.37, 14.49], [2.64, 6.06, 14.78], [0.86, 7.86, 15.28], [2.68, 0.64, 15.73], [0.89, 2.36, 16.0], [2.68, 4.03, 16.26], [0.91, 5.75, 16.62], [2.67, 7.52, 16.95], [0.89, 0.2, 17.38], [2.68, 1.99, 17.78], [0.89, 3.71, 18.1], [2.68, 5.43, 18.39], [0.9, 7.16, 18.72], [2.67, 8.92, 19.09], [0.9, 1.59, 19.49], [2.68, 3.39, 19.87], [0.89, 5.12, 20.2], [2.68, 6.79, 20.49], [0.9, 8.52, 20.82], [2.68, 1.22, 21.15], [0.9, 3.09, 21.56], [2.68, 4.82, 22.07], [6.26, 4.81, 2.22], [4.47, 3.07, 2.73], [6.26, 1.2, 3.14], [4.48, 8.5, 3.47], [6.26, 6.77, 3.79], [4.48, 5.1, 4.09], [6.26, 3.36, 4.42], [4.49, 1.57, 4.8], [6.27, 8.89, 5.19], [4.49, 7.13, 5.57], [6.27, 5.4, 5.89], [4.5, 3.67, 6.18], [6.28, 1.92, 6.52], [4.5, 0.16, 6.9], [6.28, 7.48, 7.3], [4.5, 5.7, 7.68], [6.28, 3.96, 8.0], [4.51, 2.28, 8.29], [6.28, 0.52, 8.62], [4.5, 7.86, 8.96], [6.3, 5.98, 9.38], [4.5, 4.24, 9.87], [6.3, 2.62, 10.15], [4.51, 0.92, 10.33], [6.27, 8.12, 10.63], [4.52, 6.34, 10.96], [4.41, 8.44, 12.16], [6.27, 0.96, 12.14], [4.74, 2.76, 12.1], [6.35, 4.78, 12.02], [4.64, 6.35, 13.33], [6.28, 8.17, 13.69], [4.5, 0.97, 13.96], [6.27, 2.66, 14.11], [4.52, 4.28, 14.47], [6.31, 6.05, 14.99], [4.5, 7.89, 15.34], [6.25, 0.58, 15.69], [4.48, 2.32, 16.01], [6.26, 4.0, 16.31], [4.44, 5.74, 16.6], [6.24, 7.53, 17.04], [4.46, 0.2, 17.4], [6.25, 1.95, 17.79], [4.46, 3.71, 18.1], [6.23, 5.42, 18.4], [4.44, 7.16, 18.72], [6.24, 8.92, 19.11], [4.46, 1.6, 19.49], [6.25, 3.39, 19.87], [4.46, 5.12, 20.2], [6.25, 6.79, 20.5], [4.46, 8.52, 20.81], [6.25, 1.22, 21.15], [4.47, 3.08, 21.56], [6.25, 4.81, 22.06], [9.83, 4.81, 2.23], [8.05, 3.07, 2.73], [9.84, 1.2, 3.14], [8.05, 8.5, 3.47], [9.84, 6.77, 3.78], [8.05, 5.1, 4.08], [9.84, 3.36, 4.42], [8.05, 1.56, 4.8], [9.83, 8.89, 5.18], [8.05, 7.13, 5.56], [9.84, 5.4, 5.87], [8.04, 3.66, 6.18], [9.83, 1.91, 6.5], [8.06, 0.16, 6.9], [9.84, 7.5, 7.26], [8.05, 5.7, 7.65], [9.8, 3.96, 7.95], [8.06, 2.27, 8.3], [9.85, 0.54, 8.62], [8.08, 7.84, 8.99], [9.86, 6.04, 9.31], [8.07, 4.27, 9.88], [9.83, 2.64, 10.17], [8.06, 0.9, 10.33], [9.9, 8.16, 10.63], [8.11, 6.36, 10.99], [8.09, 8.47, 12.14], [9.81, 1.15, 12.13], [7.88, 2.75, 12.11], [9.33, 4.55, 12.3], [8.07, 6.42, 13.35], [9.77, 8.38, 13.78], [8.01, 0.96, 13.96], [9.8, 2.69, 14.1], [8.01, 4.3, 14.46], [9.77, 6.07, 15.05], [8.03, 7.91, 15.39], [9.82, 0.64, 15.73], [8.02, 2.32, 16.01], [9.8, 3.99, 16.31], [8.03, 5.73, 16.7], [9.84, 7.55, 17.04], [8.04, 0.21, 17.43], [9.83, 1.97, 17.8], [8.03, 3.69, 18.12], [9.84, 5.43, 18.4], [8.04, 7.17, 18.74], [9.84, 8.92, 19.11], [8.04, 1.6, 19.5], [9.83, 3.39, 19.88], [8.04, 5.12, 20.2], [9.84, 6.79, 20.49], [8.04, 8.52, 20.82], [9.84, 1.22, 21.15], [8.04, 3.09, 21.56], [9.83, 4.82, 22.06], [0.97, 5.03, 11.57]]}, "run_times": ["search for forms and paths on the learned potential PET-MAD, 29 runs (107 to 205 atoms): 2 to 2,142 s each on 8 vCPUs (AMD EPYC, Intel Xeon).", "search for forms and paths on the learned potential PET-MAD, 2 runs (203 to 205 atoms): 7,754 to 9,897 s each on 16 vCPUs (AMD EPYC, Intel Xeon).", "force constants on the learned potential PET-MAD, from which DFT's optimiser starts, 28 runs (203 to 205 atoms): 59 to 500 s each on 8 vCPUs (AMD EPYC, Intel Xeon).", "r²SCAN relaxations of forms, paths and saddles in the DFT code, 37 runs (203 to 205 atoms): 10 to 146 s each on one H100.", "r²SCAN single point, with a search for lower electronic states, in the DFT code, 30 runs (107 to 205 atoms): 32 to 59 s each on one H100.", "PBEsol stresses of the perfect crystal, for its lattice, in the DFT code (1 atoms): 4 s on 16 vCPUs (AMD EPYC).", "PBEsol single point, with a search for lower electronic states, in the DFT code, 9 runs (203 to 205 atoms): 32 to 37 s each on one H100.", "RPBE stresses of the perfect crystal, for its lattice, in the DFT code (1 atoms): 5 s on 16 vCPUs (AMD EPYC).", "RPBE single point, with a search for lower electronic states, in the DFT code, 9 runs (203 to 205 atoms): 33 to 43 s each on one H100.", "r²SCAN relaxations of forms, paths and saddles in the DFT code (205 atoms): 1,079 s on 16 vCPUs (AMD EPYC 9755).", "r²SCAN single point, with a search for lower electronic states, in the DFT code (204 atoms): 47 s on one H200.", "PBEsol single point, with a search for lower electronic states, in the DFT code (204 atoms): 585 s on 16 vCPUs (AMD EPYC).", "RPBE single point, with a search for lower electronic states, in the DFT code (204 atoms): 635 s on 16 vCPUs (AMD EPYC).", "r²SCAN relaxations of forms, paths and saddles in the DFT code, 5 runs (107 to 108 atoms): 131 to 845 s each on 8 vCPUs (AMD EPYC, Intel Xeon).", "PBEsol single point, with a search for lower electronic states, in the DFT code, 4 runs (107 to 108 atoms): 364 to 733 s each on 8 vCPUs (AMD EPYC, Intel Xeon).", "RPBE single point, with a search for lower electronic states, in the DFT code, 4 runs (107 to 108 atoms): 389 to 1,819 s each on 8 vCPUs (AMD EPYC, AMD EPYC 9755, Intel Xeon).", "r²SCAN single point, with a search for lower electronic states, in the DFT code (108 atoms): 371 s on 16 vCPUs (AMD EPYC)."]}